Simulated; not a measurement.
{"reaction": "CrO2Cl2 + N2H4 → CrO2(NH2NH)Cl + HCl", "what": "Protolysis in the gas: the NH2NH of N2H4 takes the place of Cl on Cr, and that leaves with its H.", "about": "One reaction of two uncharged molecules in the gas. The first is a precursor for atomic layer or chemical vapour deposition, a fragment of one or the product of its earlier exchanges, and the other a co-reactant, etchant, by-product or radical that it may meet. Such reactions run where doses overlap, and are only analogues of those on a surface. The reaction was listed by rule, so the same pair may react faster in another way, and its molecules may never have been made. Each is taken as a monomer, though some, such as BH3 and many of Al's, dimerise. Formulas show which atoms are joined, and no multiple bonds.", "method": {"program": "PySCF 2.15.1, in Gaussian basis sets with density fitting. Elements beyond Kr have scalar-relativistic core potentials, and lighter ones no relativity.", "search": "The learned potential OrbMol-v2 searched each molecule's shapes, conformers and spins. It sought the path from random guesses with the bonds half made, and by drawing the free molecules together, and followed each saddle down on both sides. Isomers of one complex are taken to interconvert freely.", "structures": "The lowest few forms of each molecule and the lowest path's saddles were relaxed in ωB97X-D3(BJ), in def2-TZVP with def2-SVP on C and H. So were that path's intermediates, and the reactants' complex and the deepest one where the potential binds them by over 34 kJ/mol, in one whole spin. That functional also gave the harmonic vibrations (by finite differences), the dipoles, the Mayer bond orders and the Hirshfeld charges, whose free atoms are spherical, spin-restricted Hartree–Fock ones.", "energies": "Single points on those structures in def2-TZVPD, with no counterpoise correction. ωB97M-V is the main method, and each molecule has the spin that is lowest in it. Open shells are unrestricted, and so is a singlet saddle, pair's complex or molecule with a partly filled d shell, where ωB97X-D3(BJ) finds that lower. Those states were tested for stability only in that functional, from which the others start. The d⁰ molecules of Cr, Ru and Os were tested too, unless a doubt says otherwise, but are taken as open shells only where all four functionals prefer that by 8 kJ/mol or more, since exact exchange favours it. Other singlet molecules are restricted and untested. r²SCAN has no exact exchange, and usually puts barriers too low. Spin–orbit coupling is left out, but for the levels of free O, OH and halogen atoms, which are from separate first-order PBE0 runs in our DFT code.", "CCSD(T)": "On restricted Hartree–Fock orbitals with a frozen core, in def2-TZVPP, plus MP2's change on going to def2-QZVPP. It isn't extrapolated to a complete basis. Transition metals' outer s and p shells, and the d shells of Ga to Br and In to I, are correlated in these valence bases with no counterpoise correction, which overbinds their saddles and complexes (by up to 26 kJ/mol, or 39%, in a few tests in MP2).", "thermal_terms": "Ideal gases at 1 bar, of rigid rotors with unscaled harmonic vibrations, each in one conformer. The entropy of modes under about 100 cm⁻¹ is damped by Grimme's formula. All the methods share these terms.", "rates": "Transition-state theory from the free reactants over each saddle, with Eckart's tunnelling. That is in series with their meeting, as hard spheres 5 Å across, and with the products' parting, by detailed balance with such a meeting (or for a single product, with its falling apart at kT/h). They're forward rates, in the limit of high pressure, with any complex in a steady state. An error of 10 kJ/mol changes one eightfold at 300 °C. The shared entropies' error can be tenfold too, and isn't in the spread."}, "known_errors": ["Against measurements on small molecules, ωB97M-V missed three of our five marks. Its reaction enthalpies are off by 7 kJ/mol on average (8%) in 27 cases with no transition metal, which passed, and by 20 (24%) in 14 with one, which missed. Its 16 rates of abstraction are off threefold on average, which passed. Its 12 other rates are off twentyfold, and their changes between like cases by 106%, which missed. The worst are its only two of transition metals: Ti(NMe2)4 with NH3 is ten million times too slow, for no known reason, and Fe(CO)4 with H2, which changes spin, 20,000 times too fast. Its 20 activation energies are off by 7 kJ/mol (42%), which missed. In that order CCSD(T), which lacks that Ti case, is off by 6%, 16%, elevenfold, eightfold and 21%. Four more cases have no calculated rate. Nearly all the rates are of silanes and germanes, and none is of Mo, W, Ru, Rh or Ir, nor of an exchange between centres, a silylation, an addition to an oxo or a transfer of O.", "In 47 random cases with a rate, most of them small, a separate search from other random starts gave one over ten times higher in 1 (2%), by 300,000 times, and over ten times lower in 2.", "DFT refines only the potential's lowest saddle for a stage, unless that fails. "], "molecules": {"CrO2Cl2": {"spin": "singlet", "reacting_bonds": ["Cr–Cl 2.11 Å, order 1.05"], "charges_e": ["Cr +0.70"], "dipole_D": 0.34, "symmetry_number": 2}, "N2H4": {"spin": "singlet", "reacting_bonds": ["H–N 1.02 Å, order 0.99"], "dipole_D": 2.04, "symmetry_number": 2}, "CrO2(NH2NH)Cl": {"spin": "singlet", "reacting_bonds": ["Cr–N 1.91 Å, order 0.93; summed over that group's 2 donor atoms, 1.53"], "charges_e": ["Cr +0.66"], "dipole_D": 6.26, "symmetry_number": 1}, "HCl": {"spin": "singlet", "reacting_bonds": ["H–Cl 1.28 Å, order 0.99"], "dipole_D": 1.26, "symmetry_number": 1}}, "reaction_enthalpy_at_298_K_kJ_mol": {"ωB97M-V": -15.6, "PW6B95-D3(BJ)": -9.0, "PBE0-D3(BJ)": -9.6, "r²SCAN-D4": -6.5, "CCSD(T)": -26.1, "range": "19.6 kJ/mol, 147% of their mean size", "signs": "agree"}, "of_which_zero_point_kJ_mol": -9.1, "reaction_entropy_at_298_K_J_mol_K": -21.2, "ωB97M-V_reaction_free_energy_at_1_bar_kJ_mol": {"100 °C": -7.6, "200 °C": -5.5, "300 °C": -3.5, "400 °C": -1.7}, "paths": [{"whole_spin": "singlet", "tries": 208, "path": "The lowest found. A lower one may exist.", "stages": [{"saddle_between": "the reactants' complex and the products' complex, by descents in DFT", "imaginary_mode_cm-1": "108i", "enthalpy_over_the_free_reactants_at_298_K_kJ_mol": {"ωB97M-V": 16.6, "PW6B95-D3(BJ)": 15.7, "PBE0-D3(BJ)": 9.6, "r²SCAN-D4": 5.3, "CCSD(T)": 8.8, "range": "11.3 kJ/mol, 101% of their mean size", "signs": "agree"}, "of_which_zero_point_kJ_mol": 4.0, "entropy_at_298_K_J_mol_K": -180.2, "parting": ["Cr–Cl 3.08 Å, order 0.22", "H–N 1.06 Å, order 0.77"], "forming": ["Cr–N 1.97 Å, order 0.67; summed over that group's 2 donor atoms, 1.18", "H–Cl 1.96 Å, order 0.26"], "other_bonds_between_the_two": ["Cl–H 2.14 Å, order 0.16"], "charge_on_the_first_reactants_atoms_e": -0.44, "structure_Å": "Cr 0.00 0.00 0.00; Cl -0.15 -0.37 3.06; Cl 0.22 2.13 0.26; O -0.37 -0.19 -1.48; O 1.39 -0.60 0.27; N -1.88 -0.01 0.87; H -1.81 0.27 1.87; H -2.74 0.14 0.36; N -1.30 -1.28 0.73; H -0.94 -1.54 1.70; H -1.83 -1.94 0.17"}], "lowest_complexes_found": [{"what": "the products' complex", "enthalpy_over_the_free_reactants_at_298_K_kJ_mol": {"ωB97M-V": -71.9, "PW6B95-D3(BJ)": -64.5, "PBE0-D3(BJ)": -69.3, "r²SCAN-D4": -43.9, "range": "28.0 kJ/mol, 45% of their mean size", "signs": "agree"}, "entropy_at_298_K_J_mol_K": -127.7, "parting": ["Cr–Cl 3.89 Å, order 0.03", "H–N 2.97 Å, order 0.00"], "forming": ["Cr–N 1.91 Å, order 0.62; summed over that group's 2 donor atoms, 0.66", "H–Cl 1.30 Å, order 0.91"], "charge_on_the_first_reactants_atoms_e": -0.46, "spin_on_them": 0.86}]}], "rates": {"°C": [100, 200, 300, 400], "log10_rate_constant_cm3_per_molecule_and_s": {"ωB97M-V": [-18.2, -17.5, -17.0, -16.7], "PW6B95-D3(BJ)": [-18.0, -17.4, -17.0, -16.6], "PBE0-D3(BJ)": [-17.2, -16.7, -16.4, -16.1], "r²SCAN-D4": [-16.6, -16.3, -16.0, -15.8], "CCSD(T)": [-17.1, -16.6, -16.3, -16.1], "range": [1.6, 1.2, 1.0, 0.9]}, "ωB97M-V_log10_chance_per_collision": [-8.8, -8.2, -7.8, -7.4], "ωB97M-V_limited_at_300_°C_by": "a saddle", "ωB97M-V_tunnelling_factor_at_the_highest_saddle": [1.0, 1.0, 1.0, 1.0]}, "doubts": ["Some of these results are doubtful; see the notes after them."], "notes_on_the_results": {"doubts": ["A complex mixes spins (⟨S²⟩ is 0.84 in ωB97M-V, for 0), so one determinant describes it poorly, and nothing was projected out."]}, "run_times": ["search over shapes, conformers and spins, with the learned potential OrbMol-v2, 4 runs (2 to 9 atoms): 10 to 28 s each on 4 vCPUs (AMD EPYC, Intel Xeon).", "ωB97X-D3(BJ) relaxations and vibrations, and single points in four functionals, in PySCF, 4 runs (5 to 9 atoms): 191 to 1,545 s each on 8 vCPUs (AMD EPYC, Intel Xeon).", "ωB97X-D3(BJ) relaxations and vibrations, and single points in four functionals, in PySCF, 2 runs (2 to 6 atoms): 8 to 35 s each on 4 vCPUs (AMD EPYC).", "search for a reaction's path, with the learned potential OrbMol-v2, 2 runs (11 atoms): 218 to 429 s each on 16 vCPUs (AMD EPYC).", "ωB97X-D3(BJ) saddle search and vibrations, and single points in four functionals, in PySCF (11 atoms): 1,414 s on 8 vCPUs (AMD EPYC).", "ωB97X-D3(BJ) relaxation of a complex, its vibrations, and single points in four functionals, in PySCF (11 atoms): 2,224 s on 8 vCPUs (AMD EPYC).", "CCSD(T) in a triple-zeta basis, and MP2 in that and a quadruple-zeta one, in PySCF, 2 runs (9 to 11 atoms): 1,555 to 2,611 s each on 16 vCPUs (AMD EPYC, Intel Xeon).", "CCSD(T) in a triple-zeta basis, and MP2 in that and a quadruple-zeta one, in PySCF (5 atoms): 278 s on 8 vCPUs (AMD EPYC).", "CCSD(T) in a triple-zeta basis, and MP2 in that and a quadruple-zeta one, in PySCF, 2 runs (2 to 6 atoms): 4 to 22 s each on 4 vCPUs (AMD EPYC)."]}